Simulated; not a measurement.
{"material": "P-3m1 SnSe₂(0001) on Fm-3m MgSe(100)", "family": "junctions of semiconductors and insulators", "design": {"substrate": "MgSe", "film": "SnSe2", "fit": 1}, "method": "One abrupt interface between two stoichiometric slabs in vacuum, at 0 K, with the film strained to the substrate. Indices are on the axes of each space group's standard setting. Each crystal was relaxed beforehand in r²SCAN+rVV10 in VASP. The learned potential PET-MAD ranked its faces and endings, and with D3 chose the arrangement, and but for magnetic metals and some other magnets set the film's thinning and inner displacements and each slab's far face, which DFT holds as they are. r²SCAN+rVV10 in our DFT code (PAW, 480 eV, dipole correction) relaxed up to 6 Å on each side of the interface, and the same atoms of each slab alone, for up to three pairs of endings. The values are those of the pair with the highest work of separation less the cost of its two cuts, which is the potential's less what the bare slabs gain in DFT. Band edges are those of the unstrained bulk crystals in HSE06, plus any spin–orbit shift from r²SCAN in VASP, lined up by the atoms' potentials in each slab's middle, and followed to the interface along any field there.", "check_against_measurements": {"summary": "The valence offsets were compared with published measurements on 103 pairs, whatever face was measured, and the conduction offsets on 40, many of them derived from measured gaps. They were 0.91 and 0.93 eV off (root mean square). Half of the valence offsets were within 0.38 eV, but 19 missed by over 1 eV, and the worst by 3.9 eV. Sorted afterwards, those with a face that is said to be made neutral by a partly filled plane, or with a warning of a field, did no better than predicting no change, and those with a gap of over 6 eV were about 1.2 eV off. The work and the dipole are unchecked. About a fifth of the library was added after this comparison: most of its magnets, ordered alloys and semimetals, every crystal of over 24 atoms, and those with Pr, Nd or a noble gas.", "properties": {"valence offset": {"bar": "missed, with a mean error in a change of 0.92 eV, against a bar of 0.35 and 1.76 for predicting no change", "least_change_taken_as_resolved": "0.95 eV"}, "conduction offset": {"bar": "missed, with a mean error in a change of 0.70 eV, against a bar of 0.35 and 1.42 for predicting no change", "least_change_taken_as_resolved": "0.95 eV"}}}, "known_limit": "Our DFT code often warns that a k-mesh, which is shifted off Γ, lacks the crystal's symmetry. For 107 bulk crystals with that warning, the HSE06 gaps were within 0.1 eV of VASP's. Its effect on the slabs is untested.", "warnings": ["Nothing tests how far the two crystals would react in time, or whether this interface could be grown. Other faces, endings or oxygen contents can give very different values."], "substrate": {"formula": "MgSe", "space_group": "Fm-3m", "lattice_lengths_A": [5.451, 5.451, 5.451], "face": "(100)", "cells_in_the_ending": 1, "outer_planes_before_relaxing": "MgSe, MgSe at 2.7 Å", "on_the_relaxed_bare_face": "each element's outermost atom lies at a depth of 0.0 Å for Se and 0.2 Å for Mg", "hse06_gap_eV": 2.54, "r2scan_rvv10_gap_without_spin_orbit_coupling_eV": 2.47, "spin_orbit_coupling_included": true, "bare_ionisation_energy_eV": 5.51, "bare_electron_affinity_eV": 2.97}, "film": {"formula": "SnSe2", "space_group": "P-3m1", "lattice_lengths_A": [3.835, 3.835, 6.22], "face": "(0001)", "cells_in_the_ending": 1, "outer_planes_before_relaxing": "Se, Sn at 1.6 Å", "on_the_relaxed_bare_face": "each element's outermost atom lies at a depth of 0.0 Å for Se and 1.6 Å for Sn", "note": "The lattice lengths are the unstrained crystal's, and the bare levels the strained film's.", "hse06_gap_eV": 1.27, "r2scan_rvv10_gap_without_spin_orbit_coupling_eV": 0.89, "spin_orbit_coupling_included": true, "bare_ionisation_energy_eV": 6.38, "bare_electron_affinity_eV": 5.11}, "fit": "6 cells of SnSe₂(0001) on 5 of MgSe(100), with [11-20] along [011], in 74.3 Å² and 142 atoms; the film is strained by +0.5% and −3.3% in the plane and +2.1% along its normal", "values": {"valence_offset_eV": -0.84, "conduction_offset_eV": -2.11, "work_of_separation_J_per_m2": 0.27, "shortest_distance_across_A": 3.29, "interface_dipole_eV": 0.03, "alignment": "staggered (type II), with the lower conduction edge in SnSe₂ and the higher valence edge in MgSe"}, "standard_errors": {}, "definitions": {"valence_offset_eV": "The film's valence edge less the substrate's.", "conduction_offset_eV": "The film's conduction edge less the substrate's.", "work_of_separation_J_per_m2": "The energy to part the interface into two relaxed slabs, with the film still strained.", "shortest_distance_across_A": "The shortest distance between an atom of the substrate and one of the film.", "interface_dipole_eV": "How far joining raises the film's levels against the substrate's, from where a common vacuum level puts them."}, "search": ["the learned potential PET-MAD, with D3's dispersion, relaxed 32 placings, and has a work of separation of 0.34 J/m² for this one", "MgSe ends, before relaxing and in one cell of its face, in MgSe, MgSe at 2.7 Å", "SnSe₂ ends, before relaxing and in one cell of its face, in Se, Sn at 1.6 Å"], "other_endings": [], "bonding": "shortest distance across 3.29 Å (Se–Mg, the film's atom first); contacts within 1.17 times their covalent radii and 0.7 Å of both atoms' shortest: none", "structure": {"cell_A": [[3.854, 0.0, 0.0], [0.0, 19.272, 0.0], [0.0, 0.0, 56.0]], "symbols": "Mg Se Mg Se Mg Se Mg Se Mg Se Mg Se Mg Se Mg Se Mg Se Mg Se Mg Se Mg Se Mg Se Mg Se Mg Se Mg Se Mg Se Mg Se Mg Se Mg Se Mg Se Mg Se Mg Se Mg Se Mg Se Mg Se Mg Se Mg Se Mg Se Mg Se Mg Se Mg Se Mg Se Mg Se Mg Se Se Sn Se Se Sn Se Se Sn Se Se Sn Se Se Sn Se Se Sn Se Se Sn Se Se Sn Se Se Sn Se Se Sn Se Se Sn Se Se Sn Se Se Sn Se Se Sn Se Se Sn Se Se Sn Se Se Sn Se Se Sn Se Se Sn Se Se Sn Se Se Sn Se Se Sn Se Se Sn Se Se Sn Se", "substrate_atoms": 70, "positions_from_the_learned_potential_A": [[0.01, 3.85, 7.3], [1.93, 1.92, 7.09], [1.93, 1.93, 9.83], [3.85, 3.85, 9.93], [0.0, 3.85, 12.62], [1.93, 1.93, 12.62], [1.93, 1.93, 15.35], [0.0, 3.85, 15.35], [0.0, 3.85, 18.07], [1.93, 1.93, 18.07], [1.93, 1.92, 20.84], [0.0, 3.85, 20.74], [0.01, 0.02, 23.54], [1.93, 1.94, 23.52], [0.01, 7.71, 7.3], [1.93, 5.77, 7.09], [1.93, 5.78, 9.83], [3.85, 7.71, 9.93], [0.0, 7.71, 12.62], [1.93, 5.78, 12.62], [1.93, 5.78, 15.35], [0.0, 7.71, 15.35], [0.0, 7.71, 18.07], [1.93, 5.78, 18.07], [1.93, 5.79, 20.85], [0.0, 7.71, 20.78], [3.85, 3.86, 23.38], [1.93, 5.77, 23.54], [0.01, 11.56, 7.3], [1.93, 9.63, 7.09], [1.93, 9.64, 9.83], [3.85, 11.56, 9.93], [0.0, 11.56, 12.62], [1.93, 9.64, 12.62], [1.93, 9.64, 15.35], [0.0, 11.56, 15.35], [0.0, 11.56, 18.07], [1.93, 9.64, 18.07], [1.93, 9.62, 20.86], [0.0, 11.57, 20.77], [0.0, 7.69, 23.49], [1.92, 9.63, 23.53], [0.01, 15.41, 7.3], [1.93, 13.48, 7.09], [1.93, 13.49, 9.83], [3.85, 15.42, 9.93], [0.0, 15.42, 12.62], [1.93, 13.49, 12.62], [1.93, 13.49, 15.35], [0.0, 15.42, 15.35], [0.0, 15.42, 18.07], [1.93, 13.49, 18.07], [1.93, 13.5, 20.88], [0.0, 15.42, 20.76], [0.0, 11.57, 23.42], [1.94, 13.5, 23.6], [0.01, 19.27, 7.3], [1.93, 17.34, 7.09], [1.93, 17.35, 9.83], [3.85, 19.27, 9.93], [0.0, 19.27, 12.62], [1.93, 17.34, 12.62], [1.93, 17.34, 15.35], [0.0, 19.27, 15.35], [0.0, 19.27, 18.07], [1.93, 17.34, 18.07], [1.93, 17.37, 20.86], [0.0, 0.0, 20.78], [0.0, 15.43, 23.41], [1.93, 17.35, 23.53], [0.16, 17.59, 48.91], [2.09, 18.66, 47.33], [2.09, 16.51, 45.74], [0.15, 17.56, 42.68], [2.07, 18.63, 41.08], [2.08, 16.49, 39.49], [0.15, 17.56, 36.33], [2.07, 18.63, 34.73], [2.08, 16.49, 33.13], [0.15, 17.64, 29.96], [2.07, 18.56, 28.28], [2.08, 16.31, 26.91], [2.08, 14.38, 48.91], [0.16, 15.45, 47.33], [0.16, 13.3, 45.74], [2.08, 14.35, 42.68], [0.15, 15.42, 41.08], [0.15, 13.28, 39.49], [2.08, 14.35, 36.33], [0.15, 15.42, 34.73], [0.15, 13.28, 33.13], [2.07, 14.35, 30.21], [0.15, 15.37, 28.6], [0.14, 13.2, 27.05], [0.16, 11.17, 48.91], [2.09, 12.23, 47.33], [2.09, 10.09, 45.74], [0.15, 11.14, 42.68], [2.07, 12.21, 41.08], [2.08, 10.07, 39.49], [0.15, 11.14, 36.33], [2.07, 12.21, 34.73], [2.08, 10.07, 33.13], [0.15, 11.08, 30.23], [2.08, 12.18, 28.67], [2.08, 10.11, 27.02], [2.08, 7.95, 48.91], [0.16, 9.02, 47.33], [0.16, 6.88, 45.74], [2.08, 7.92, 42.68], [0.15, 9.0, 41.08], [0.15, 6.85, 39.49], [2.08, 7.92, 36.33], [0.15, 9.0, 34.73], [0.15, 6.85, 33.13], [2.07, 7.81, 30.04], [0.15, 8.99, 28.55], [0.14, 6.96, 26.76], [0.16, 4.74, 48.91], [2.09, 5.81, 47.33], [2.09, 3.67, 45.74], [0.15, 4.71, 42.68], [2.07, 5.78, 41.08], [2.08, 3.64, 39.49], [0.15, 4.71, 36.33], [2.07, 5.78, 34.73], [2.08, 3.64, 33.13], [0.15, 4.67, 29.83], [2.08, 5.79, 28.3], [2.08, 3.68, 26.65], [2.08, 1.53, 48.91], [0.16, 2.6, 47.33], [0.16, 0.45, 45.74], [2.08, 1.5, 42.68], [0.15, 2.57, 41.08], [0.15, 0.43, 39.49], [2.08, 1.5, 36.33], [0.15, 2.57, 34.73], [0.15, 0.43, 33.13], [2.07, 1.48, 29.78], [0.14, 2.55, 28.21], [0.13, 0.33, 26.63]], "relaxed_positions_A": [[0.01, 3.85, 7.3], [1.93, 1.92, 7.09], [1.93, 1.93, 9.83], [3.85, 3.85, 9.93], [0.0, 3.85, 12.62], [1.93, 1.93, 12.62], [1.93, 1.93, 15.35], [0.0, 3.85, 15.35], [0.0, 3.85, 18.07], [1.93, 1.93, 18.07], [1.93, 1.92, 20.84], [-0.0, 3.85, 20.76], [-0.0, 0.01, 23.45], [1.92, 1.93, 23.57], [0.01, 7.71, 7.3], [1.93, 5.77, 7.09], [1.93, 5.78, 9.83], [3.85, 7.71, 9.93], [0.0, 7.71, 12.62], [1.93, 5.78, 12.62], [1.93, 5.78, 15.35], [0.0, 7.71, 15.35], [0.0, 7.71, 18.07], [1.93, 5.78, 18.07], [1.93, 5.78, 20.85], [-0.0, 7.7, 20.78], [3.85, 3.86, 23.37], [1.93, 5.77, 23.59], [0.01, 11.56, 7.3], [1.93, 9.63, 7.09], [1.93, 9.64, 9.83], [3.85, 11.56, 9.93], [0.0, 11.56, 12.62], [1.93, 9.64, 12.62], [1.93, 9.64, 15.35], [0.0, 11.56, 15.35], [0.0, 11.56, 18.07], [1.93, 9.64, 18.07], [1.92, 9.63, 20.85], [-0.0, 11.57, 20.77], [-0.0, 7.7, 23.42], [1.92, 9.63, 23.56], [0.01, 15.41, 7.3], [1.93, 13.48, 7.09], [1.93, 13.49, 9.83], [3.85, 15.42, 9.93], [0.0, 15.42, 12.62], [1.93, 13.49, 12.62], [1.93, 13.49, 15.35], [0.0, 15.42, 15.35], [0.0, 15.42, 18.07], [1.93, 13.49, 18.07], [1.93, 13.49, 20.86], [-0.0, 15.42, 20.77], [-0.0, 11.57, 23.39], [1.93, 13.5, 23.63], [0.01, 19.27, 7.3], [1.93, 17.34, 7.09], [1.93, 17.35, 9.83], [3.85, 19.27, 9.93], [0.0, 19.27, 12.62], [1.93, 17.34, 12.62], [1.93, 17.34, 15.35], [0.0, 19.27, 15.35], [0.0, 19.27, 18.07], [1.93, 17.34, 18.07], [1.92, 17.36, 20.85], [-0.0, 0.0, 20.78], [-0.0, 15.42, 23.39], [1.92, 17.36, 23.57], [0.16, 17.59, 48.99], [2.09, 18.66, 47.41], [2.09, 16.51, 45.82], [0.15, 17.56, 42.76], [2.08, 18.63, 41.16], [2.08, 16.49, 39.57], [0.15, 17.56, 36.41], [2.08, 18.63, 34.81], [2.08, 16.49, 33.21], [0.16, 17.64, 30.03], [2.08, 18.57, 28.35], [2.09, 16.31, 26.96], [2.09, 14.38, 48.99], [0.16, 15.45, 47.41], [0.16, 13.3, 45.82], [2.08, 14.35, 42.76], [0.15, 15.42, 41.16], [0.15, 13.28, 39.57], [2.08, 14.35, 36.41], [0.15, 15.42, 34.81], [0.15, 13.28, 33.21], [2.08, 14.36, 30.26], [0.15, 15.37, 28.64], [0.15, 13.19, 27.09], [0.16, 11.17, 48.99], [2.09, 12.23, 47.41], [2.09, 10.09, 45.82], [0.15, 11.14, 42.76], [2.08, 12.21, 41.16], [2.08, 10.07, 39.57], [0.15, 11.14, 36.41], [2.08, 12.21, 34.81], [2.08, 10.07, 33.21], [0.16, 11.08, 30.28], [2.08, 12.17, 28.71], [2.09, 10.08, 27.06], [2.09, 7.96, 48.99], [0.16, 9.02, 47.41], [0.16, 6.88, 45.82], [2.08, 7.92, 42.76], [0.15, 9.0, 41.16], [0.15, 6.85, 39.57], [2.08, 7.92, 36.41], [0.15, 9.0, 34.81], [0.15, 6.85, 33.21], [2.08, 7.82, 30.11], [0.15, 8.98, 28.6], [0.15, 6.94, 26.83], [0.16, 4.74, 48.99], [2.09, 5.81, 47.41], [2.09, 3.67, 45.82], [0.15, 4.71, 42.76], [2.08, 5.78, 41.16], [2.08, 3.64, 39.57], [0.15, 4.71, 36.41], [2.08, 5.78, 34.81], [2.08, 3.64, 33.21], [0.16, 4.67, 29.92], [2.08, 5.78, 28.36], [2.09, 3.66, 26.72], [2.09, 1.53, 48.99], [0.16, 2.6, 47.41], [0.16, 0.45, 45.82], [2.08, 1.5, 42.76], [0.15, 2.57, 41.16], [0.15, 0.43, 39.57], [2.08, 1.5, 36.41], [0.15, 2.57, 34.81], [0.15, 0.43, 33.21], [2.08, 1.5, 29.87], [0.15, 2.55, 28.29], [0.15, 0.33, 26.72]], "largest_force_eV_per_A": 0.021}, "run_times": ["structure search with the learned potential PET-MAD and D3 (142 atoms): 282 s on 16 vCPUs (AMD EPYC).", "r²SCAN+rVV10 potentials and edges of a bulk crystal in our DFT code, 2 runs (2 to 3 atoms): 5 s each on 16 vCPUs (AMD EPYC, Intel Xeon).", "HSE06 band edges of a bulk crystal in our DFT code, 2 runs (2 to 3 atoms): 6 s each on 16 vCPUs (AMD EPYC).", "r²SCAN+rVV10 relaxation of a slab in our DFT code, 3 runs (70 to 142 atoms): 65 to 462 s each on 16 vCPUs (AMD EPYC, Intel Xeon).", "r²SCAN+rVV10 single point of a slab in our DFT code, 3 runs (70 to 142 atoms): 74 to 302 s each on 16 vCPUs (AMD EPYC, Intel Xeon)."]}